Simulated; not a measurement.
{"film": "amorphous In–Sn–Zn oxide (In:Sn:Zn = 3:1:2)", "defect": "one H in an oxygen vacancy", "series": "Single H atoms in oxygen vacancies in amorphous In–Sn–Zn oxide (In:Sn:Zn = 3:1:2), from site to site", "method": "Plane-wave PAW DFT in our DFT code, at the one k-point (¼, ¼, ¼) and at the film's own fixed lattice. r²SCAN found the structures, with the middle of a smooth cutoff at 330 eV in the searches and then at 540 eV. HSE06, DD-PBE0 and HISS are single points at those structures, at 510 eV. DD-PBE0 has 1/ε∞ = 0.251 of exact exchange, by the film's calculated ε∞, and HISS is a double range-separated hybrid. An even number of electrons was relaxed without spin, and then tested for a lower magnetic state in r²SCAN, but in the hybrids only at saddles with a narrow gap. \"HSE06, relaxed\" is no single point, but has each structure converged again in HSE06. At each charge DFT relaxed starting structures about the site, and for a full shell that stayed there a learned potential proposed more. The lowest form at the site was taken, which needn't be the lowest in the cell. Where hops were searched, it then settled, step by step, into any lower minimum that it reaches with its electrons kept, either over less than 0.2 eV or, if that minimum is no hop away, by a way no higher than its lowest hop. Values are for the settled form unless they say otherwise. Only forms with the H on metal were searched, and a hydroxyl beside trapped electrons may lie lower, as one did by 1.1 eV in r²SCAN in a cell of amorphous SnO₂. Further electrons count as the defect's if a metal within 4.2 Å of the H has a good share of them, so their trap may be a new bond beside it. Some starts at −1 moved metals, an O or the H by 1 to 3 Å to make room for one, and how fast such a form arises is unknown. The learned potential followed up only the first round of those starts, and only where that gave a new or lower form. A hop moves an O or H by over 1.5 Å to another site, or changes what an H is bonded to. It keeps any trapped electrons at every minimum and saddle on its way, and in r²SCAN has a barrier back of at least 0.15 eV. Its barrier is r²SCAN's highest saddle over the start, with no zero-point energy or correction for images. Where it has several, those within 0.1 eV of that one were tested too, and some lower ones, as where its prefactor is large. Its rate adds the waiting time over any of them that lengthens the wait by a quarter or more in some method. An untested one may still be the slowest. A rate is along that one way, and counts no time in any minimum but the start. A hop's end may fall further. A single hop may be undone, so these aren't the activation energies of diffusion. Climbing-image nudged elastic bands (NEBs) ran towards the likeliest neighbouring minima. A saddle was sought at each hump, and any that converged was relaxed down both sides, until saddles, or NEBs with no hump, joined the two ends, or a few rounds had run. The lowest hops found are given, with each sort of end in turn. Rates are from harmonic transition-state theory with quantum modes and no thermal expansion, times Skodje and Truhlar's tunnelling factor for a parabolic barrier. A prefactor is one saddle's rate divided by exp(−barrier/kT), so it includes the zero-point energy, which the barrier leaves out. Every method's rate has r²SCAN's prefactor, in which any other mode within 15 cm⁻¹ of zero counts as 15. The modes are the whole cell's, at the lower cutoff. Structures and charges are r²SCAN's. A metal counts as bonded to O and to H within 2.65 and 2.45 Å for In, 2.6 and 2.35 Å for Sn and 2.5 and 2.25 Å for Zn. A bond to O is broken or made if it passes that by 0.15 Å on both sides. Coordinates are in Å from the O, the vacant site, the H or the middle of two H.", "film's_making": "The film is modelled by 6 cubic and periodic cells of 145 atoms, with no surface and no hydrogen of their own. They're fully oxidised (In at +3, Sn at +4, Zn at +2), so no cation dopes them, and they have no carriers. A learned potential cooled each from a melt, at 30 K/ps from 1,900 to 700 K, at no pressure. Its cations began mixed at random, and cells so small can't show whether they would separate. r²SCAN relaxed the cells to zero pressure, though a cube keeps a shear stress, mostly of 1 to 2 GPa, and aged them: it put a vacancy (neutral, and +2) or a proton at each O, or a hydride beside each metal atom, relaxed, undid that and relaxed again, and kept forms that were over 0.04 eV lower with no O–O or metal–metal bond. A wider search can still find lower ones. A sputtered or ALD film isn't made so, and its structure may differ.", "known_errors": "A random sample of defects was repeated, across some tens of amorphous oxides of In or Sn with various other cations. At the same structures, 55 r²SCAN barriers differed in VASP by 0.04 eV (root mean square; 5% of their mean). Against the RPA at the same structures, 227 barriers differed by 14% of their mean in r²SCAN, 8% in HSE06, 7% in DD-PBE0 and 18% in HISS (root mean squares). On average r²SCAN's were 7% lower, and HISS's 7% higher. The following tests are of the same methods in amorphous In–Ga–Zn oxides, and not in this film. At 34 sites r²SCAN's search was repeated with twice the effort and another seed. Of their 50 lowest barriers, 37 stayed within 0.05 eV. The rest moved by a median of 24%, and three several-fold, mostly as the defect began in another form. At the full cutoff and with opposite finite differences, 12 hops' r²SCAN prefactors moved by 0.08 of a decade (root mean square; 20%), but the harmonic approximation itself wasn't tested. Converged again in cells eight times as large, in r²SCAN at the lower cutoff, 61 barriers moved by 0.10 eV (root mean square; 12% of their mean), and most where the defect rearranges the film widely. Nine more had saddles whose filled level lay over r²SCAN's conduction edge or within 0.3 eV of it, and at least four of those ionised. Even with their electrons kept at the defect, the nine fell by 25% on average (17% in HSE06 at those structures), and two by over 75%.", "lab_check": "Nothing that this method gives for defects in this film has been checked against measurements. Against six measured amorphous oxides with Sn or Mg, HSE06's gaps were on average 31% too narrow, and HISS's and DD-PBE0's 12 and 15% off (root mean squares). What follows is of the same method in oxides of In, Ga and Zn alone. We found no measured barrier or rate that is known to be this defect's, so these values are unchecked. Models of films' anneals and transistors' drift that were built on like calculations have missed their tests against measurements.", "cell": {"atoms": "In30 Sn10 Zn20 O85", "side_Å": 12.28, "film's_density_g/cm³": 6.55}, "site": "cell 3, site 96 (In2Zn), an O that was chosen at random, apart from its cell's others", "charges": [{"charge": "+1", "start": {"vacant_O_site_in_the_perfect_film,_which_isn't_the_chosen_one": {"its_metals_(and_how_many_O_each_has)": "Sn at 2.05 Å (6 O), In at 2.08 Å (5 O), In at 2.33 Å (6 O)", "Bader_charge_e": -1.26, "electron's_potential_energy_over_the_mean_at_O_eV": 0.6}, "hydrogen_is": "H on metal", "hydrogen": [{"nearest_O_Å": 2.529, "its_metals": "In at 1.84 Å (4 O), Sn at 2.10 Å (5 O)", "Bader_charge_e": -0.44}]}, "search": "99 relaxations at neighbouring places, 37 NEBs and 50 saddles", "ionising": "It can give electrons to the conduction band, as it becomes a hydroxyl. In r²SCAN the lowest such way found has its top 0.86 eV over the start. That is only an upper bound, and has no rate, since the band lies well over its true edge at this k-point.", "hops": [{"hop": "from H on metal to a hydroxyl", "saddles_on_the_way": 1, "H_moves_Å": [2.14], "film's_change": {"furthest_move": "O by 0.88 Å", "move_over_0.5_Å": "1 O", "bonds_broken": "1 Sn–O", "bonds_made": "1 Sn–O"}, "saddle": {"its_unstable_mode_moves_most": "H", "hydrogen": [{"nearest_O_Å": 1.574, "its_metals": "Sn at 1.88 Å (4 O), In at 2.17 Å (4 O)", "Bader_charge_e": -0.15}], "atoms_within_3.5_Å_of_the_moving_H_xyz": "H 0.00 0.00 0.00; O 0.83 -1.22 0.55; Sn -0.81 0.56 -1.60; In 0.02 1.57 1.50; O 0.81 -0.49 -2.31; O -2.07 1.54 0.87; In 2.33 -1.05 -1.02; In -0.48 -2.91 0.42; Zn 0.81 -1.28 2.60; O -0.57 0.15 2.95; O -2.77 -0.02 -1.72; In -2.51 -0.31 2.12; O -0.74 2.51 -2.04; O -2.45 -2.15 0.87; O 2.03 2.17 1.63", "imaginary_wavenumber_cm⁻¹": 844}, "end": {"hydrogen_is": "a hydroxyl", "hydrogen": [{"nearest_O_Å": 0.979, "next_O_Å": 2.59, "between_those_O_Å": 2.93, "nearest_O's_metals": "In at 2.19 Å (6 O), Zn at 2.23 Å (4 O), In at 2.38 Å (6 O)", "Bader_charge_e": 0.48}], "trapped_electrons": {"of_the_highest_filled_level": "Sn with 4 O has 16% (and gains 0.76 e), In with 4 O has 8% (and gains 0.32 e)", "closest_of_those_metals": "Sn–In at 3.11 Å, against 3.19 in the perfect film"}}, "end_over_the_start_eV": {"r²SCAN": -0.43, "HSE06": -0.52, "DD-PBE0": -0.51, "HISS": -0.45, "HSE06, relaxed": -0.52}, "barrier_eV": {"r²SCAN": 0.61, "HSE06": 0.62, "DD-PBE0": 0.63, "HISS": 0.73, "HSE06, relaxed": 0.63}, "barrier's_range_across_methods": {"eV": 0.12, "percent_of_their_mean": 19}, "zero-point_change_eV": -0.06, "rates": {"100 °C": {"prefactor_THz": 92.0, "log10_of_the_rate_per_second": {"r²SCAN": 5.8, "HSE06": 5.6, "DD-PBE0": 5.4, "HISS": 4.1, "HSE06, relaxed": 5.4}, "range_in_decades": 1.7, "H's_rate_over_D's": 2.3}, "250 °C": {"prefactor_THz": 55.0, "log10_of_the_rate_per_second": {"r²SCAN": 7.9, "HSE06": 7.8, "DD-PBE0": 7.6, "HISS": 6.7, "HSE06, relaxed": 7.6}, "range_in_decades": 1.2, "H's_rate_over_D's": 1.8}, "400 °C": {"prefactor_THz": 44.0, "log10_of_the_rate_per_second": {"r²SCAN": 9.1, "HSE06": 9.0, "DD-PBE0": 8.9, "HISS": 8.2, "HSE06, relaxed": 8.9}, "range_in_decades": 0.9, "H's_rate_over_D's": 1.6}}}, {"hop": "H moves among the metals", "saddles_on_the_way": 4, "H_moves_Å": [4.16], "film's_change": {"furthest_move": "O by 1.16 Å", "move_over_0.5_Å": "4 O and 1 Zn", "bonds_broken": "3 In–O and 1 Zn–O", "bonds_made": "2 In–O, 1 Sn–O and 1 Zn–O"}, "saddle": {"its_unstable_mode_moves_most": "H", "hydrogen": [{"nearest_O_Å": 2.373, "its_metals": "In at 1.88 Å (4 O)", "Bader_charge_e": -0.43}], "atoms_within_3.5_Å_of_the_moving_H_xyz": "H 0.00 0.00 0.00; In -1.40 0.89 -0.89; O 0.41 1.93 -1.32; Zn -1.20 -1.95 0.76; O 0.63 -2.06 1.17; O -2.43 -0.37 0.48; Zn 0.86 2.31 0.93; In 2.31 -0.82 1.26; Zn 2.12 0.96 -1.71; In -1.43 0.27 2.51; O 2.12 1.16 1.92; O -0.67 2.26 2.15; O 3.20 -0.26 -0.69", "imaginary_wavenumber_cm⁻¹": 304}, "end": {"hydrogen_is": "H on metal", "hydrogen": [{"nearest_O_Å": 2.494, "its_metals": "In at 1.92 Å (5 O), Zn at 1.94 Å (3 O), In at 2.40 Å (4 O)", "Bader_charge_e": -0.46}]}, "end_over_the_start_eV": {"r²SCAN": 0.45, "HSE06": 0.49, "DD-PBE0": 0.5, "HISS": 0.59, "HSE06, relaxed": 0.48}, "barrier_eV": {"r²SCAN": 0.83, "HSE06": 0.88, "DD-PBE0": 0.88, "HISS": 1.03, "HSE06, relaxed": 0.89}, "barrier's_range_across_methods": {"eV": 0.2, "percent_of_their_mean": 22}, "zero-point_change_eV": -0.08, "rates": {"100 °C": {"prefactor_THz": 250.0, "log10_of_the_rate_per_second": {"r²SCAN": 3.2, "HSE06": 2.5, "DD-PBE0": 2.5, "HISS": 0.5, "HSE06, relaxed": 2.4}, "range_in_decades": 2.7, "H's_rate_over_D's": 1.7}, "250 °C": {"prefactor_THz": 180.0, "log10_of_the_rate_per_second": {"r²SCAN": 6.3, "HSE06": 5.8, "DD-PBE0": 5.8, "HISS": 4.3, "HSE06, relaxed": 5.7}, "range_in_decades": 2.0, "H's_rate_over_D's": 1.5}, "400 °C": {"prefactor_THz": 160.0, "log10_of_the_rate_per_second": {"r²SCAN": 8.0, "HSE06": 7.6, "DD-PBE0": 7.6, "HISS": 6.5, "HSE06, relaxed": 7.5}, "range_in_decades": 1.5, "H's_rate_over_D's": 1.4}}}, {"hop": "from H on metal to a hydroxyl", "saddles_on_the_way": 2, "H_moves_Å": [2.27], "film's_change": {"furthest_move": "Zn by 1.11 Å", "move_over_0.5_Å": "1 Zn, 2 O and 1 In", "bonds_broken": "1 In–O, 1 Sn–O and 1 Zn–O", "bonds_made": "1 In–O, 1 Sn–O and 1 Zn–O"}, "saddle": {"its_unstable_mode_moves_most": "H", "hydrogen": [{"nearest_O_Å": 1.597, "its_metals": "Sn at 1.76 Å (4 O), In at 2.36 Å (5 O)", "Bader_charge_e": -0.14}], "atoms_within_3.5_Å_of_the_moving_H_xyz": "H 0.00 0.00 0.00; O -1.30 0.43 0.82; Sn 0.12 -0.36 -1.72; In 1.50 -0.03 1.83; O 1.85 -1.78 0.56; O 0.23 1.61 -2.21; O -1.87 -0.95 -1.85; In -1.65 -1.33 2.07; O 0.38 1.72 2.53; In -3.07 0.24 -0.51; O 1.77 -1.38 -2.31; O 0.15 -0.99 3.13; Sn -1.69 1.97 2.15", "imaginary_wavenumber_cm⁻¹": 705}, "end": {"hydrogen_is": "a hydroxyl", "hydrogen": [{"nearest_O_Å": 0.968, "next_O_Å": 2.37, "between_those_O_Å": 2.64, "nearest_O's_metals": "Sn at 2.17 Å (7 O), In at 2.29 Å (6 O), In at 2.33 Å (6 O)", "Bader_charge_e": 0.55}], "trapped_electrons": {"of_the_highest_filled_level": "Sn with 4 O has 22% (and gains 0.80 e)"}}, "end_over_the_start_eV": {"r²SCAN": -0.15, "HSE06": -0.11, "DD-PBE0": -0.08, "HISS": 0.13, "HSE06, relaxed": -0.12}, "barrier_eV": {"r²SCAN": 0.87, "HSE06": 0.92, "DD-PBE0": 0.93, "HISS": 1.03, "HSE06, relaxed": 0.93}, "barrier's_range_across_methods": {"eV": 0.16, "percent_of_their_mean": 18}, "zero-point_change_eV": -0.07, "rates": {"100 °C": {"prefactor_THz": 410.0, "log10_of_the_rate_per_second": {"r²SCAN": 2.9, "HSE06": 2.2, "DD-PBE0": 2.1, "HISS": 0.7, "HSE06, relaxed": 2.0}, "range_in_decades": 2.2, "H's_rate_over_D's": 1.9}, "250 °C": {"prefactor_THz": 290.0, "log10_of_the_rate_per_second": {"r²SCAN": 6.1, "HSE06": 5.6, "DD-PBE0": 5.5, "HISS": 4.5, "HSE06, relaxed": 5.5}, "range_in_decades": 1.6, "H's_rate_over_D's": 1.6}, "400 °C": {"prefactor_THz": 250.0, "log10_of_the_rate_per_second": {"r²SCAN": 7.9, "HSE06": 7.5, "DD-PBE0": 7.4, "HISS": 6.7, "HSE06, relaxed": 7.4}, "range_in_decades": 1.2, "H's_rate_over_D's": 1.5}}, "notes": ["At the end, in r²SCAN, the highest filled level lies over the conduction edge or within 0.3 eV of it, so in a larger cell the band may take its electrons."]}], "notes": ["It also shifts to and from a neighbouring place, over less than 0.2 eV and with too low a barrier back to count as a hop.", "The search ended while the defect was still finding lower forms, so few of this one's hops were tried."]}], "note_on_the_runs": "A run of rough relaxations has up to four, with the time of all and the steps of the longest.", "run_times": ["rough r²SCAN relaxations of a search, in our DFT code, 27 runs (145 atoms): 551 to 1,521 s each on 4 vCPUs (AMD EPYC, AMD EPYC 9755, Intel Xeon).", "rough r²SCAN bands, with their saddles and descents, in our DFT code, 37 runs (145 atoms): 251 to 6,763 s each on 4 vCPUs (AMD EPYC, AMD EPYC 9755, Intel Xeon).", "r²SCAN saddle search and single point, in our DFT code, 4 runs (145 atoms): 159 to 295 s each on 8 vCPUs (AMD EPYC, AMD EPYC 9755).", "single points in HSE06, DD-PBE0, HISS, with the search for lower states, in our DFT code, 6 runs (145 atoms): 36 to 45 s each on one H100.", "HSE06 saddle search and single point, in our DFT code, 3 runs (145 atoms): 25 to 30 s each on one H100.", "r²SCAN relaxation and single point, in our DFT code, 3 runs (145 atoms): 157 to 345 s each on 8 vCPUs (AMD EPYC 9755, Intel Xeon).", "HSE06 relaxation and single point, in our DFT code, 3 runs (145 atoms): 21 to 25 s each on one H100.", "the whole cell's rough r²SCAN force constants, by finite differences, in our DFT code, 5 runs (145 atoms): 121 to 151 s each on one H100.", "single points in r²SCAN, HSE06, DD-PBE0, HISS, with the search for lower states, in our DFT code, 2 runs (145 atoms): 38 to 58 s each on one H100."]}